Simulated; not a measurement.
{"step": "SiHN(C(CH3)(NCH3))(CH3)* → SiN(C(CH3)(NCH3))(CH3)* + H*", "face": "ScSi(010)", "method": "r²SCAN+rVV10 single points in two plane-wave PAW programs, our DFT code and VASP 6.6.1 (at 600 eV, mostly on its GW or hard potentials, with real-space projectors and from a rough start in RPBE), on a saddle and the minima on its two sides, as rev-vdW-DF2 made them from a learned potential's path. They share the slab of 64 atoms, the k-mesh and the smearing. Both values are without spin, so that they can be compared. rev-vdW-DF2 found no moment at the saddle, though r²SCAN may have a lower, magnetic state. The minima needn't be the lowest states of the reactants and products, and a star marks what is adsorbed. This tests the programs, and says nothing of the functional's own error.", "bonded": {"before": "N to 1 Sc (×2); Si to 3 Sc and 1 Si; H to 1 Sc", "top": "N to 1 Sc (×2); Si to 4 Sc and 1 Si; H to 1 Sc", "after": "N to 1 Sc (×2); Si to 4 Sc and 1 Si; H to 2 Sc"}, "top_above_the_minimum_before_it_eV": {"our DFT code": 0.382, "VASP": 0.38, "difference": "0.002 eV, 0.5% of their mean size"}, "top_above_the_minimum_after_it_eV": {"our DFT code": 0.668, "VASP": 0.67, "difference": "0.002 eV, 0.3% of their mean size"}, "run_times": ["r²SCAN+rVV10 single point on a slab in our DFT code, with a search for lower electronic states, 3 runs (81 atoms): 113 to 198 s each on 16 vCPUs (AMD EPYC, Intel Xeon)."]}